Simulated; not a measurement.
{"formula": "CmCu2P2", "space_group": "P-3m1", "property": "magnetic ground state among collinear orders", "method": {"name": "r²SCAN", "program": "dft", "known_error": "On compounds of Ce, Yb and the actinides in our tests, it told rightly whether a magnet has a net moment or is an antiferromagnet in 29 of 41, and gave moments to 30 of 43 that have no magnetic order."}, "notes": ["The moments are spins alone, and a site's is that within a sphere whose radius is about 0.4 of its atom's shortest bond.", "The values with spin–orbit coupling rest on a further run, with no atom moved and the spins started along c. All the others leave it out.", "Nearly all the compounds of Cm from which the hull is built are copies of like elements' compounds, so a missing competing phase is likelier than usual.", "r²SCAN can choose the wrong magnetic order in a metal."], "caution": "Some of these results are doubtful; see the notes after them.", "structure": {"cell": {"a": 3.912, "c": 6.48}, "sites": [["Cm", "1a", 0, 0, 0], ["Cu", "2d", "1/3", "2/3", 0.369], ["P", "2d", "1/3", "2/3", 0.7321]], "relaxed_in": "r²SCAN", "starting_structure": "a guess, made by putting other elements into another crystal's structure, with its cell estimated from like compounds, by learned potentials and a fit to DFT's volumes"}, "values": {"magnetic_order": "ferromagnetic", "kind_of_order_is_decided_in_this_method": true, "net_moment_μB_per_formula_unit": 6.61, "magnetisation_T": 0.9, "site_moments_μB": {"Cm": 6.66, "Cu": -0.05, "P": -0.08}, "spin_polarisation_at_fermi_level_percent": -2, "with_spin_orbit": {"sizes_of_spin_moments_μB": {"Cm": 6.48}, "net_spin_moment_μB_per_formula_unit": 6.52}, "without_it_on_the_same_k_points": {"sizes_of_spin_moments_μB": {"Cm": 6.67}, "net_spin_moment_μB_per_formula_unit": 6.7}, "list_of_orders": [{"order": "parallel spins", "energy_meV_per_magnetic_atom": 0}, {"order": "spins opposed in none of the Cm–Cm pairs at 3.91 Å, all at 6.48 Å and none at 6.78 Å", "energy_meV_per_magnetic_atom": 5.8}, {"order": "spins opposed in 1/3 of the Cm–Cm pairs at 3.91 Å, none at 6.48 Å and 2/3 at 6.78 Å", "energy_meV_per_magnetic_atom": 6.4}, {"order": "spins opposed in 2/3 of the Cm–Cm pairs at 3.91 Å, none at 6.48 Å and 2/3 at 6.78 Å", "energy_meV_per_magnetic_atom": 16.3}]}, "ground_state": {"method": "r²SCAN", "program": "dft", "energy_above_hull_meV_per_atom": 0}, "notes_on_the_results": {"notes": ["By their coarse meshes of k-points, the list's energies can be several meV off.", "The polarisation is averaged over about 0.1 eV, and is negative since it favours the minority spin.", "This is the lowest state found from seven collinear starts. The list's distances and energies, per Cm, are from rougher runs with fewer k-points, on the structure relaxed from parallel spins. With the full k-points, and relaxed only where that promised a gain, the best other state lies 4.9 meV per Cm higher. The list leaves out further states, from +20 up."]}}